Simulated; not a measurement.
{"formula": "CmMnPO", "space_group": "P4/nmm", "property": "magnetic ground state among collinear orders", "method": {"name": "r²SCAN", "program": "dft", "known_error": "On compounds of Ce, Yb and the actinides in our tests, it told rightly whether a magnet has a net moment or is an antiferromagnet in 29 of 41, and gave moments to 30 of 43 that have no magnetic order."}, "notes": ["The moments are spins alone, and a site's is that within a sphere whose radius is about 0.4 of its atom's shortest bond.", "The values with spin–orbit coupling rest on a further run, with no atom moved and the spins started along c. All the others leave it out.", "Nearly all the compounds of Cm from which the hull is built are copies of like elements' compounds, so a missing competing phase is likelier than usual."], "caution": "Some of these results are doubtful; see the notes after them.", "structure": {"origin_choice": 2, "cell": {"a": 3.956, "c": 8.631}, "sites": [["Cm", "2c", 0.25, 0.25, 0.3617], ["Mn", "2a", 0.75, 0.25, 0], ["P", "2c", 0.25, 0.25, 0.8378], ["O", "2b", 0.75, 0.25, 0.5]], "relaxed_in": "r²SCAN", "starting_structure": "a guess, made by putting other elements into another crystal's structure, with its cell estimated from like compounds, by learned potentials and a fit to DFT's volumes"}, "values": {"magnetic_order": "antiferromagnetic", "kind_of_order_is_decided_in_this_method": false, "net_moment_μB_per_formula_unit": 0.0, "site_moments_μB": {"Cm": [6.32, -6.32], "Mn": [3.61, -3.61]}, "with_spin_orbit": {"sizes_of_spin_moments_μB": {"Cm": 6.14, "Mn": 3.61}}, "without_it_on_the_same_k_points": {"sizes_of_spin_moments_μB": {"Cm": 6.32, "Mn": 3.61}}, "list_of_orders_from_another_structure_or_filling": [{"order": "the ground state's order (spins opposed in all of the Mn–Mn pairs at 2.80 Å, all of the Cm–Cm pairs at 3.68 Å and all at 6.65 Å)", "energy_meV_per_magnetic_atom": -269}, {"order": "spins opposed in all of the Mn–Mn pairs at 2.80 Å, none of the Cm–Cm pairs at 3.68 Å and none at 6.65 Å", "energy_meV_per_magnetic_atom": -257}, {"order": "spins opposed in all of the Mn–Mn pairs at 2.80 Å, none of the Cm–Cm pairs at 3.68 Å and all at 6.65 Å", "energy_meV_per_magnetic_atom": -257}, {"order": "Cm opposed to Mn", "energy_meV_per_magnetic_atom": -50}, {"order": "parallel spins", "energy_meV_per_magnetic_atom": 0}]}, "ground_state": {"method": "r²SCAN", "program": "dft", "energy_above_hull_meV_per_atom": 0}, "notes_on_the_results": {"notes": ["By their coarse meshes of k-points, the list's energies can be several meV off.", "The runs in the list of orders had another structure, spin state or filling of the orbitals than the ground state, so their energies don't measure the coupling of its spins.", "Spins are opposed in all of the Mn–Mn pairs at 2.80 Å and in all of the Cm–Cm pairs at 3.68 Å. The spins form alternating (100) layers, 2.0 Å apart.", "This is the lowest state found from 14 collinear starts. The list's distances and energies, per Cm or Mn atom, are from rougher runs with fewer k-points, on the structure relaxed from parallel spins. With the two compared states relaxed and with the full k-points, this state lies 293 meV per Cm or Mn atom below parallel spins. The list leaves out further states, from −211 up. In the list, the states at −50 and 0 are metals.", "Without a U, the gap in r²SCAN of a compound with moments on an open d shell can be several times too narrow.", "Its orders lie further apart than couplings of spins could put them, mostly by their fillings of the 5f orbitals, so the order is in doubt."]}}